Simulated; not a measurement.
{"reaction": "RhCp + H2O → RhHCp(OH)", "what": "Oxidative addition in the gas: the metal inserts into the O–H bond of H2O.", "abbreviations": {"Cp": "cyclopentadienyl, C5H5"}, "about": "One reaction of two uncharged molecules in the gas. The first is a precursor for atomic layer or chemical vapour deposition, a fragment of one or the product of its earlier exchanges, and the other a co-reactant, etchant, by-product or radical that it may meet. Such reactions run where doses overlap, and are only analogues of those on a surface. The reaction was listed by rule, so the same pair may react faster in another way, and its molecules may never have been made. Each is taken as a monomer, though some, such as BH3 and many of Al's, dimerise. Formulas show which atoms are joined, and no multiple bonds.", "method": {"program": "PySCF 2.15.1, in Gaussian basis sets with density fitting. Elements beyond Kr have scalar-relativistic core potentials, and lighter ones no relativity.", "search": "The learned potential OrbMol-v2 searched each molecule's shapes, conformers and spins. It sought the path from random guesses with the bonds half made, and by drawing the free molecules together, and followed each saddle down on both sides. Isomers of one complex are taken to interconvert freely.", "structures": "The lowest few forms of each molecule and the lowest path's saddles were relaxed in ωB97X-D3(BJ), in def2-TZVP with def2-SVP on C and H. So were that path's intermediates, and the reactants' complex and the deepest one where the potential binds them by over 34 kJ/mol, in one whole spin. That functional also gave the harmonic vibrations (by finite differences), the dipoles, the Mayer bond orders and the Hirshfeld charges, whose free atoms are spherical, spin-restricted Hartree–Fock ones.", "energies": "Single points on those structures in def2-TZVPD, with no counterpoise correction. ωB97M-V is the main method, and each molecule has the spin that is lowest in it. Open shells are unrestricted, and so is a singlet saddle, pair's complex or molecule with a partly filled d shell, where ωB97X-D3(BJ) finds that lower. Those states were tested for stability only in that functional, from which the others start. The d⁰ molecules of Cr, Ru and Os were tested too, unless a doubt says otherwise, but are taken as open shells only where all four functionals prefer that by 8 kJ/mol or more, since exact exchange favours it. Other singlet molecules are restricted and untested. r²SCAN has no exact exchange, and usually puts barriers too low. Spin–orbit coupling is left out, but for the levels of free O, OH and halogen atoms, which are from separate first-order PBE0 runs in our DFT code.", "CCSD(T)": "On restricted Hartree–Fock orbitals with a frozen core, in def2-TZVPP, plus MP2's change on going to def2-QZVPP. It isn't extrapolated to a complete basis. Transition metals' outer s and p shells, and the d shells of Ga to Br and In to I, are correlated in these valence bases with no counterpoise correction, which overbinds their saddles and complexes (by up to 26 kJ/mol, or 39%, in a few tests in MP2).", "thermal_terms": "Ideal gases at 1 bar, of rigid rotors with unscaled harmonic vibrations, each in one conformer. The entropy of modes under about 100 cm⁻¹ is damped by Grimme's formula. All the methods share these terms.", "rates": "Transition-state theory from the free reactants over each saddle, with Eckart's tunnelling. That is in series with their meeting, as hard spheres 5 Å across, and with the products' parting, by detailed balance with such a meeting (or for a single product, with its falling apart at kT/h). They're forward rates, in the limit of high pressure, with any complex in a steady state. An error of 10 kJ/mol changes one eightfold at 300 °C. The shared entropies' error can be tenfold too, and isn't in the spread."}, "known_errors": ["Against measurements on small molecules, ωB97M-V missed three of our five marks. Its reaction enthalpies are off by 7 kJ/mol on average (8%) in 27 cases with no transition metal, which passed, and by 20 (24%) in 14 with one, which missed. Its 16 rates of abstraction are off threefold on average, which passed. Its 12 other rates are off twentyfold, and their changes between like cases by 106%, which missed. The worst are its only two of transition metals: Ti(NMe2)4 with NH3 is ten million times too slow, for no known reason, and Fe(CO)4 with H2, which changes spin, 20,000 times too fast. Its 20 activation energies are off by 7 kJ/mol (42%), which missed. In that order CCSD(T), which lacks that Ti case, is off by 6%, 16%, elevenfold, eightfold and 21%. Four more cases have no calculated rate. Nearly all the rates are of silanes and germanes, and none is of Mo, W, Ru, Rh or Ir, nor of an exchange between centres, a silylation, an addition to an oxo or a transfer of O.", "In 47 random cases with a rate, most of them small, a separate search from other random starts gave one over ten times higher in 1 (2%), by 300,000 times, and over ten times lower in 2.", "DFT refines only the potential's lowest saddle for a stage, unless that fails. "], "molecules": {"RhCp": {"spin": "triplet", "other_spins_over_it_kJ_mol": {"singlet, as one determinant that mixes spins (⟨S²⟩ is 1.01 in ωB97M-V), so the pure spin's gap can be twice this": {"ωB97M-V": 27.8, "PW6B95-D3(BJ)": 25.3, "PBE0-D3(BJ)": 26.3, "r²SCAN-D4": 24.7}}, "charges_e": ["Rh +0.23"], "dipole_D": 1.63, "symmetry_number": 5}, "H2O": {"spin": "singlet", "reacting_bonds": ["O–H 0.96 Å, order 1.00"], "dipole_D": 2.05, "symmetry_number": 2}, "RhHCp(OH)": {"spin": "singlet", "reacting_bonds": ["Rh–O 1.90 Å, order 0.91", "Rh–H 1.57 Å, order 0.92"], "charges_e": ["Rh +0.34"], "dipole_D": 3.45, "symmetry_number": 1}}, "the_parted_bond_in_the_product": "O–H 2.42 Å, order 0.03", "reaction_enthalpy_at_298_K_kJ_mol": {"ωB97M-V": -86.5, "PW6B95-D3(BJ)": -93.1, "PBE0-D3(BJ)": -99.0, "r²SCAN-D4": -153.4, "CCSD(T)": -125.5, "range": "66.9 kJ/mol, 60% of their mean size", "signs": "agree"}, "of_which_zero_point_kJ_mol": 6.0, "reaction_entropy_at_298_K_J_mol_K": -151.8, "ωB97M-V_reaction_free_energy_at_1_bar_kJ_mol": {"100 °C": -29.5, "200 °C": -13.9, "300 °C": 1.7, "400 °C": 17.1}, "paths": [{"whole_spin": "singlet", "tries": 264, "path": "The lowest found. A lower one may exist.", "stages": [{"saddle_between": "the reactants' complex and the product, by descents in DFT", "imaginary_mode_cm-1": "1203i", "enthalpy_over_the_free_reactants_at_298_K_kJ_mol": {"ωB97M-V": 38.8, "PW6B95-D3(BJ)": 33.2, "PBE0-D3(BJ)": 26.9, "r²SCAN-D4": -13.4, "CCSD(T)": 6.7, "range": "52.2 kJ/mol, 219% of their mean size", "signs": "differ"}, "of_which_zero_point_kJ_mol": -2.6, "entropy_at_298_K_J_mol_K": -140.9, "parting": ["O–H 1.34 Å, order 0.37"], "forming": ["Rh–O 2.06 Å, order 0.49", "Rh–H 1.60 Å, order 0.60"], "charge_on_the_first_reactants_atoms_e": 0.17, "structure_Å": "Rh 0.00 0.00 0.00; C -0.04 -0.68 -2.33; H -0.67 -1.45 -2.79; C -0.31 0.67 -2.27; H -1.19 1.18 -2.67; C 0.74 1.29 -1.46; H 0.85 2.37 -1.29; C 1.76 0.30 -1.19; H 2.73 0.47 -0.73; C 1.18 -0.94 -1.58; H 1.66 -1.91 -1.47; O -1.15 0.90 1.45; H 0.19 0.74 1.41; H -1.31 1.83 1.25"}]}, {"whole_spin": "triplet", "tries": 264, "path": "The lowest found. A lower one may exist.", "stages": [{"saddle_between": "the reactants' complex and the product, by descents in DFT", "imaginary_mode_cm-1": "1104i", "enthalpy_over_the_free_reactants_at_298_K_kJ_mol": {"ωB97M-V": 56.3, "PW6B95-D3(BJ)": 48.4, "PBE0-D3(BJ)": 37.9, "r²SCAN-D4": -7.2, "CCSD(T)": 34.0, "range": "63.5 kJ/mol, 173% of their mean size", "signs": "differ"}, "of_which_zero_point_kJ_mol": -4.7, "entropy_at_298_K_J_mol_K": -124.3, "parting": ["O–H 1.48 Å, order 0.34"], "forming": ["Rh–O 2.03 Å, order 0.60", "Rh–H 1.58 Å, order 0.63"], "charge_on_the_first_reactants_atoms_e": 0.15, "spin_on_them": 1.76, "structure_Å": "Rh 0.00 0.00 0.00; C 2.08 -0.71 -0.85; H 2.86 -1.17 -0.25; C 1.03 -1.41 -1.53; H 0.89 -2.49 -1.54; C 0.22 -0.45 -2.21; H -0.64 -0.67 -2.84; C 0.74 0.84 -1.91; H 0.36 1.79 -2.30; C 1.89 0.67 -1.08; H 2.53 1.47 -0.70; O -0.64 0.30 1.90; H -0.02 1.26 0.95; H 0.07 0.34 2.56"}], "lowest_complexes_found": [{"what": "the reactants' complex", "enthalpy_over_the_free_reactants_at_298_K_kJ_mol": {"ωB97M-V": -54.6, "PW6B95-D3(BJ)": -51.4, "PBE0-D3(BJ)": -55.1, "r²SCAN-D4": -69.1, "range": "17.7 kJ/mol, 31% of their mean size", "signs": "agree"}, "entropy_at_298_K_J_mol_K": -102.2, "parting": ["O–H 0.97 Å, order 0.97"], "forming": ["Rh–O 2.28 Å, order 0.23", "Rh–H 2.70 Å, order 0.00"], "charge_on_the_first_reactants_atoms_e": -0.17, "spin_on_them": 1.96}]}], "rates": {"whole_spin": "singlet", "°C": [100, 200, 300, 400], "log10_rate_constant_cm3_per_molecule_and_s": {"ωB97M-V": [-18.8, -17.6, -16.8, -16.2], "PW6B95-D3(BJ)": [-18.0, -17.0, -16.3, -15.8], "PBE0-D3(BJ)": [-17.1, -16.3, -15.7, -15.3], "r²SCAN-D4": [-11.9, -12.1, -12.2, -12.3], "CCSD(T)": [-14.4, -14.1, -13.9, -13.7], "range": [6.9, 5.5, 4.6, 3.9]}, "ωB97M-V_log10_chance_per_collision": [-9.5, -8.4, -7.6, -7.1], "ωB97M-V_limited_at_300_°C_by": "a saddle", "ωB97M-V_tunnelling_factor_at_the_highest_saddle": [2.8, 1.8, 1.5, 1.3]}, "doubts": ["A single product has to lose its energy in collisions, so at a reactor's low pressure the rate can be far lower, or the product may fall apart in another way.", "Some of these results are doubtful; see the notes after them."], "notes_on_the_results": {"doubts": ["The rate is the singlet path's, which the reactants in their lowest spins can reach only by a change of spin. That crossing wasn't calculated, and can make it far slower."]}, "run_times": ["search over shapes, conformers and spins, with the learned potential OrbMol-v2, 3 runs (3 to 14 atoms): 13 to 73 s each on 4 vCPUs (AMD EPYC, Intel Xeon).", "ωB97X-D3(BJ) relaxations and vibrations, and single points in four functionals, in PySCF, 2 runs (11 to 14 atoms): 617 to 1,199 s each on 8 vCPUs (AMD EPYC).", "ωB97X-D3(BJ) relaxations and vibrations, and single points in four functionals, in PySCF (3 atoms): 18 s on 4 vCPUs (AMD EPYC).", "search for a reaction's path, with the learned potential OrbMol-v2, 4 runs (14 atoms): 245 to 501 s each on 16 vCPUs (AMD EPYC).", "ωB97X-D3(BJ) saddle search and vibrations, and single points in four functionals, in PySCF, 2 runs (14 atoms): 1,171 to 1,795 s each on 8 vCPUs (AMD EPYC).", "CCSD(T) in a triple-zeta basis, and MP2 in that and a quadruple-zeta one, in PySCF, 3 runs (11 to 14 atoms): 2,118 to 3,381 s each on 16 vCPUs (AMD EPYC).", "ωB97X-D3(BJ) relaxation of a complex, its vibrations, and single points in four functionals, in PySCF (14 atoms): 1,273 s on 8 vCPUs (AMD EPYC).", "CCSD(T) in a triple-zeta basis, and MP2 in that and a quadruple-zeta one, in PySCF (14 atoms): 9,013 s on 32 vCPUs (AMD EPYC).", "CCSD(T) in a triple-zeta basis, and MP2 in that and a quadruple-zeta one, in PySCF (3 atoms): 5 s on 4 vCPUs (AMD EPYC).", "ωB97X-D3(BJ) relaxations and vibrations, and single points in four functionals, in PySCF (14 atoms): 281 s on 16 vCPUs (AMD EPYC)."]}